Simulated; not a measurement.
{"material": "Pm-3m PdCu₃(110) on Fm-3m PbSe(110)", "family": "metals on semiconductors and insulators", "design": {"substrate": "PbSe", "film": "PdCu3", "fit": 1}, "method": "One abrupt interface between two stoichiometric slabs in vacuum, at 0 K, with the film strained to the substrate. Indices are on the axes of each space group's standard setting. Each crystal was relaxed beforehand in r²SCAN+rVV10 in VASP. The learned potential PET-MAD ranked its faces and endings, and with D3 chose the arrangement, and but for magnetic metals and some other magnets set the film's thinning and inner displacements and each slab's far face, which DFT holds as they are. r²SCAN+rVV10 in our DFT code (PAW, 480 eV, dipole correction) relaxed up to 6 Å on each side of the interface, and the same atoms of each slab alone, for up to three pairs of endings. The values are those of the pair with the highest work of separation less the cost of its two cuts, which is the potential's less what the bare slabs gain in DFT. Band edges are those of the unstrained bulk crystals in HSE06, plus any spin–orbit shift, lined up by the atoms' potentials in each slab's middle, and followed to the interface along any field there. The spin–orbit shifts of PbSe are HSE06's own, on that build. They're how far the whole zone's edges move, against the mean potential, when the coupling is turned on.", "check_against_measurements": {"summary": "The barriers were compared with published measurements on 249 pairs, whatever face was measured and with a pair's two barriers related by its measured gap, and were 0.45 eV off for electrons and 0.53 for holes (root mean square), with the largest misses on wide gaps. Their differences between two substrates under one metal beat predicting none, though for electrons only narrowly without the gaps of over 5 eV, but those between two metals on one substrate didn't: they were 0.44 eV off against 0.38, though 70% of those measured at 0.2 eV or more had the right sign. The works were compared with those of 62 pairs, mostly from liquid drops on ceramics or glass and then raised by 28% (the median by which the solid metals' calculated surface energies exceed their liquids' measured surface tensions), and were 0.76 J/m² too high on average, most of all on nitrides, SiC and diamond, and their differences were worse than predicting none (1.04 against 0.54 J/m²). The dipole is unchecked. Where two metals' barriers were calculated to differ by 0.65 eV or more, the measured difference was typically a third of that, so a ranking of metals is the calculation's, and may not hold in real contacts. The 25 electron barriers that were calculated at 0.6 eV or less, with 1.5 eV or more for holes, were 0.5 eV too low on average. About a fifth of the library was added after this comparison: most of its magnets, ordered alloys and semimetals, every crystal of over 24 atoms, and those with Pr, Nd or a noble gas. Eleven electron barriers with those metals, seven of them Cr's, were then 0.77 eV off, or 0.43 without Cr on BN, which was 2.2 eV too low. Three more were stopped unfinished.", "properties": {"electron barrier": {"bar": "missed, with an error in a change of substrate of 0.63 eV, against a bar of 0.40 and 1.31 for predicting no change", "least_change_taken_as_resolved": "0.65 eV"}, "hole barrier": {"bar": "missed, with an error in a change of substrate of 0.80 eV, against a bar of 0.40 and 1.71 for predicting no change", "least_change_taken_as_resolved": "0.8 eV"}}, "failed": {"a barrier's change between two metals on one substrate": "an error of 0.44 eV, against a bar of 0.40 and 0.38 for predicting no change", "work of separation": "an error in a change of 1.04 J/m², against a bar of 0.45 and 0.54 for predicting no change"}}, "known_limit": "Against measurements of liquid metals on crystals with a gap, this method's works of separation did worse than predicting no change. They are those of ideal, clean faces, and can be many times the measured ones, above all on diamond, SiC and nitrides. Our DFT code often warns that a k-mesh, which is shifted off Γ, lacks the crystal's symmetry. For 107 bulk crystals with that warning, the HSE06 gaps were within 0.1 eV of VASP's. Its effect on the slabs is untested.", "warnings": ["Nothing tests how far the two crystals would react in time, or whether this interface could be grown. Other faces, endings or oxygen contents can give very different values."], "caution": "Some of these results are doubtful; see the notes after them.", "substrate": {"formula": "PbSe", "space_group": "Fm-3m", "lattice_lengths_A": [6.145, 6.145, 6.145], "face": "(110)", "cells_in_the_ending": 1, "outer_planes_before_relaxing": "PbSe, PbSe at 2.2 Å", "on_the_relaxed_bare_face": "each element's outermost atom lies at a depth of 0.0 Å for Se and 0.1 Å for Pb", "hse06_gap_eV": 0.15, "r2scan_rvv10_gap_without_spin_orbit_coupling_eV": 0.57, "spin_orbit_coupling_included": true, "bare_ionisation_energy_eV": 4.69, "bare_electron_affinity_eV": 4.53}, "film": {"formula": "PdCu3", "space_group": "Pm-3m", "lattice_lengths_A": [3.665, 3.665, 3.665], "face": "(110)", "cells_in_the_ending": 1, "outer_planes_before_relaxing": "PdCu, Cu₂ at 1.3 Å, PdCu at 2.6 Å", "on_the_relaxed_bare_face": "each element's outermost atom lies at a depth of 0.0 Å for Pd and 0.1 Å for Cu", "note": "The lattice lengths are the unstrained crystal's, and the bare levels the strained film's.", "bare_work_function_eV": 4.41}, "fit": "3 cells of PdCu₃(110) on 2 of PbSe(110), with [1-11] along [001], in 53.4 Å² and 104 atoms; the film is strained by −3.2% and −3.2% in the plane and +3.4% along its normal", "values": {"electron_barrier_eV": null, "hole_barrier_eV": null, "work_of_separation_J_per_m2": 1.7, "shortest_distance_across_A": 2.41, "interface_dipole_eV": null}, "standard_errors": {"electron_barrier_eV": null, "hole_barrier_eV": null, "interface_dipole_eV": null}, "definitions": {"electron_barrier_eV": "The substrate's conduction edge less the Fermi level.", "hole_barrier_eV": "The Fermi level less the substrate's valence edge.", "work_of_separation_J_per_m2": "The energy to part the interface into two relaxed slabs, with the film still strained.", "shortest_distance_across_A": "The shortest distance between an atom of the substrate and one of the film.", "interface_dipole_eV": "How far joining raises the film's levels against the substrate's, from where a common vacuum level puts them.", "standard_errors": "Rough allowances for tied endings, a field in a slab, charge in r²SCAN's bands or a semimetal's gap on the k-mesh. They aren't statistical, and leave out the method's own error."}, "search": ["the learned potential PET-MAD, with D3's dispersion, relaxed 32 placings of 2 pairs of endings, and has a work of separation of 1.77 J/m² for this one", "PbSe ends, before relaxing and in one cell of its face, in PbSe, PbSe at 2.2 Å", "PdCu₃ ends, before relaxing and in one cell of its face, in PdCu, Cu₂ at 1.3 Å, PdCu at 2.6 Å"], "other_endings": null, "bonding": "shortest distance across 2.41 Å (Cu–Se, the film's atom first); contacts within 1.17 times their covalent radii and 0.7 Å of both atoms' shortest: Cu–Se 3.7 per nm² at 2.41 Å, Pd–Se 3.7 per nm² at 2.53 Å, Pd–Pb 7.5 per nm² at 2.86–2.89 Å, Cu–Pb 7.5 per nm² at 3.03–3.06 Å", "structure": {"cell_A": [[0.0, 6.145, 0.0], [-8.69, 0.0, 0.0], [0.0, 0.0, 50.4]], "symbols": "Pb Se Pb Se Pb Se Pb Se Pb Se Pb Se Pb Se Pb Se Pb Se Pb Se Pb Se Pb Se Pb Se Pb Se Pb Se Pb Se Pb Se Pb Se Pb Se Pb Se Pb Se Pb Se Cu Cu Pd Cu Cu Cu Pd Cu Cu Cu Pd Cu Cu Cu Pd Cu Cu Cu Pd Cu Cu Cu Pd Cu Cu Cu Pd Cu Cu Cu Pd Cu Cu Cu Pd Cu Cu Cu Pd Cu Cu Cu Pd Cu Cu Cu Pd Cu Cu Cu Pd Cu Cu Cu Pd Cu Cu Cu Pd Cu", "substrate_atoms": 44, "positions_from_the_learned_potential_A": [[-4.34, 0.2, 7.49], [-4.35, 2.99, 7.45], [-2.18, 3.08, 9.4], [-2.17, 6.14, 9.42], [-4.34, 0.03, 11.81], [-4.34, 3.04, 11.81], [-2.17, 3.07, 13.89], [-2.17, 0.0, 13.89], [-4.35, 0.0, 16.06], [-4.35, 3.07, 16.06], [-2.17, 3.07, 18.23], [-2.17, 0.0, 18.23], [-4.35, 0.0, 20.41], [-4.35, 3.07, 20.41], [-2.17, 3.07, 22.58], [-2.17, 0.0, 22.58], [-4.37, 6.13, 24.82], [-4.37, 3.07, 24.73], [-2.18, 3.07, 26.92], [-2.17, 6.14, 26.88], [-4.28, 0.07, 29.2], [-4.31, 3.24, 28.98], [-8.69, 0.2, 7.49], [-0.0, 2.99, 7.45], [-6.52, 3.08, 9.4], [-6.52, 6.14, 9.42], [-8.69, 0.03, 11.81], [-8.69, 3.04, 11.81], [-6.52, 3.07, 13.89], [-6.52, 0.0, 13.89], [0.0, 0.0, 16.06], [0.0, 3.07, 16.06], [-6.52, 3.07, 18.23], [-6.52, 0.0, 18.23], [0.0, 0.0, 20.41], [0.0, 3.07, 20.41], [-6.52, 3.07, 22.58], [-6.52, 0.0, 22.58], [-8.67, 0.01, 24.81], [-8.67, 3.07, 24.72], [-6.52, 3.07, 26.96], [-6.52, 6.14, 26.93], [-0.06, 6.06, 29.2], [-0.05, 2.89, 28.98], [-7.27, 2.01, 42.94], [-8.67, 0.03, 42.95], [-7.97, 4.09, 41.74], [-6.52, 6.14, 41.72], [-0.0, 6.13, 40.37], [-7.24, 2.04, 40.38], [-6.52, 6.14, 39.05], [-7.97, 4.09, 39.05], [-7.24, 2.04, 37.74], [-0.0, 6.14, 37.74], [-7.97, 4.09, 36.4], [-6.52, 6.14, 36.4], [-0.0, 6.14, 35.09], [-7.25, 2.04, 35.09], [-6.52, 6.14, 33.78], [-7.96, 4.09, 33.74], [-7.24, 2.04, 32.46], [-8.69, 6.13, 32.43], [-7.9, 4.07, 31.05], [-6.52, 6.14, 31.2], [-1.48, 4.05, 42.94], [-2.87, 2.08, 42.95], [-2.17, 6.14, 41.74], [-0.72, 2.04, 41.72], [-2.9, 2.04, 40.37], [-1.45, 4.09, 40.38], [-0.72, 2.04, 39.05], [-2.17, 6.14, 39.05], [-1.45, 4.09, 37.74], [-2.9, 2.04, 37.74], [-2.17, 6.14, 36.4], [-0.72, 2.04, 36.4], [-2.9, 2.04, 35.09], [-1.44, 4.09, 35.09], [-0.74, 2.04, 33.75], [-2.17, 6.14, 33.76], [-1.43, 4.1, 32.42], [-2.92, 2.02, 32.43], [-2.18, 6.14, 31.09], [-0.76, 2.07, 31.15], [-4.37, 6.1, 42.94], [-5.77, 4.12, 42.95], [-5.07, 2.04, 41.74], [-3.62, 4.09, 41.72], [-5.8, 4.09, 40.37], [-4.34, 6.14, 40.38], [-3.62, 4.09, 39.05], [-5.07, 2.04, 39.05], [-4.35, 6.14, 37.74], [-5.79, 4.09, 37.74], [-5.07, 2.04, 36.4], [-3.62, 4.09, 36.4], [-5.79, 4.09, 35.09], [-4.34, 6.13, 35.09], [-3.61, 4.09, 33.75], [-5.08, 2.04, 33.75], [-4.35, 6.14, 32.44], [-5.79, 4.09, 32.46], [-5.14, 2.05, 31.05], [-3.59, 4.06, 31.15]], "relaxed_positions_A": [[-4.34, 0.2, 7.49], [-4.35, 2.99, 7.45], [-2.18, 3.08, 9.4], [-2.17, 6.14, 9.42], [-4.34, 0.03, 11.81], [-4.34, 3.04, 11.81], [-2.17, 3.07, 13.89], [-2.17, 0.0, 13.89], [-4.35, 0.0, 16.06], [-4.35, 3.07, 16.06], [-2.17, 3.07, 18.23], [-2.17, 0.0, 18.23], [-4.35, 0.0, 20.41], [-4.35, 3.07, 20.41], [-2.17, 3.07, 22.58], [-2.17, 0.0, 22.58], [-4.36, 6.14, 24.77], [-4.37, 3.06, 24.75], [-2.17, 3.07, 26.91], [-2.17, 6.14, 26.9], [-4.32, 0.06, 29.14], [-4.3, 3.27, 29.0], [-8.69, 0.2, 7.49], [-0.0, 2.99, 7.45], [-6.52, 3.08, 9.4], [-6.52, 6.14, 9.42], [-8.69, 0.03, 11.81], [-8.69, 3.04, 11.81], [-6.52, 3.07, 13.89], [-6.52, 0.0, 13.89], [0.0, 0.0, 16.06], [0.0, 3.07, 16.06], [-6.52, 3.07, 18.23], [-6.52, 0.0, 18.23], [0.0, 0.0, 20.41], [0.0, 3.07, 20.41], [-6.52, 3.07, 22.58], [-6.52, 0.0, 22.58], [-8.68, 0.01, 24.77], [-8.67, 3.08, 24.75], [-6.52, 3.07, 26.93], [-6.52, 6.14, 26.92], [-0.02, 6.07, 29.14], [-0.05, 2.86, 29.0], [-7.27, 2.01, 42.99], [-8.67, 0.03, 42.99], [-7.97, 4.09, 41.79], [-6.52, 6.14, 41.76], [-0.0, 6.14, 40.42], [-7.24, 2.04, 40.42], [-6.52, 6.14, 39.09], [-7.97, 4.09, 39.09], [-7.24, 2.04, 37.78], [-0.0, 6.14, 37.78], [-7.97, 4.09, 36.44], [-6.52, 6.14, 36.44], [-0.0, 6.14, 35.11], [-7.25, 2.04, 35.11], [-6.52, 6.14, 33.79], [-7.96, 4.09, 33.76], [-7.24, 2.06, 32.46], [-8.7, 6.14, 32.44], [-7.93, 4.1, 31.06], [-6.52, 6.14, 31.22], [-1.48, 4.06, 42.99], [-2.88, 2.08, 42.99], [-2.18, 6.14, 41.79], [-0.73, 2.04, 41.76], [-2.9, 2.04, 40.42], [-1.45, 4.09, 40.42], [-0.73, 2.04, 39.09], [-2.17, 6.14, 39.09], [-1.45, 4.09, 37.78], [-2.9, 2.04, 37.78], [-2.17, 6.14, 36.44], [-0.73, 2.04, 36.44], [-2.9, 2.04, 35.11], [-1.45, 4.09, 35.11], [-0.74, 2.05, 33.76], [-2.17, 6.14, 33.76], [-1.43, 4.12, 32.44], [-2.92, 2.01, 32.44], [-2.17, 6.14, 31.06], [-0.76, 2.09, 31.17], [-4.37, 6.1, 42.99], [-5.77, 4.13, 42.99], [-5.07, 2.04, 41.79], [-3.62, 4.09, 41.76], [-5.8, 4.09, 40.42], [-4.34, 6.14, 40.42], [-3.62, 4.09, 39.09], [-5.07, 2.04, 39.09], [-4.35, 6.14, 37.78], [-5.8, 4.09, 37.78], [-5.07, 2.04, 36.44], [-3.62, 4.09, 36.44], [-5.79, 4.09, 35.11], [-4.34, 6.13, 35.11], [-3.61, 4.08, 33.76], [-5.08, 2.04, 33.76], [-4.34, 6.14, 32.44], [-5.8, 4.08, 32.46], [-5.11, 2.03, 31.05], [-3.59, 4.04, 31.17]], "largest_force_eV_per_A": 0.039}, "notes_on_the_results": {"warnings": ["Spin–orbit coupling may close or invert PbSe's gap, so its edges may be out by a few tenths of an eV.", "The comparison with measurements had no search of the whole zone, and took every spin–orbit shift from r²SCAN, so it doesn't test how the edges of PbSe are found here."], "why_null": "Values of electron_barrier_eV, hole_barrier_eV, interface_dipole_eV and other_endings that aren't known to be sound are left out."}, "run_times": ["structure search with the learned potential PET-MAD and D3 (104 atoms): 166 s on 16 vCPUs (AMD EPYC).", "r²SCAN+rVV10 potentials and edges of a bulk crystal in our DFT code (2 atoms): 4 s on 16 vCPUs (AMD EPYC).", "HSE06 band edges of a bulk crystal in our DFT code (2 atoms): 6 s on 16 vCPUs (AMD EPYC).", "r²SCAN+rVV10 relaxation of a slab in our DFT code, 5 runs (44 to 104 atoms): 66 to 408 s each on 16 vCPUs (AMD EPYC, Intel Xeon).", "r²SCAN+rVV10 single point of a slab in our DFT code, 5 runs (44 to 104 atoms): 55 to 353 s each on 16 vCPUs (AMD EPYC).", "HSE06 band edges of PbSe, at listed points and over the zone, in our DFT code (2 atoms): 9 s on 16 vCPUs (Intel Xeon).", "HSE06 band edges of PbSe over the zone, without and with spin–orbit coupling, each started from r²SCAN, in our DFT code (2 atoms): 41 s on 16 vCPUs (Intel Xeon)."]}